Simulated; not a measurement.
{"reaction": "Ir(hfac)(CO)2 + HCl → IrH(hfac)Cl(CO)2", "what": "Oxidative addition in the gas: the metal inserts into the Cl–H bond of HCl.", "abbreviations": {"hfac": "hexafluoroacetylacetonate, C5HO2F6"}, "about": "One reaction of two uncharged molecules in the gas. The first is a precursor for atomic layer or chemical vapour deposition, a fragment of one or the product of its earlier exchanges, and the other a co-reactant, etchant, by-product or radical that it may meet. Such reactions run where doses overlap, and are only analogues of those on a surface. The reaction was listed by rule, so the same pair may react faster in another way, and its molecules may never have been made. Each is taken as a monomer, though some, such as BH3 and many of Al's, dimerise. Formulas show which atoms are joined, and no multiple bonds.", "method": {"program": "PySCF 2.15.1, in Gaussian basis sets with density fitting. Elements beyond Kr have scalar-relativistic core potentials, and lighter ones no relativity.", "search": "The learned potential OrbMol-v2 searched each molecule's shapes, conformers and spins. It sought the path from random guesses with the bonds half made, and by drawing the free molecules together, and followed each saddle down on both sides. Isomers of one complex are taken to interconvert freely.", "structures": "The lowest few forms of each molecule and the lowest path's saddles were relaxed in ωB97X-D3(BJ), in def2-TZVP with def2-SVP on C and H. So were that path's intermediates, and the reactants' complex and the deepest one where the potential binds them by over 34 kJ/mol, in one whole spin. That functional also gave the harmonic vibrations (by finite differences), the dipoles, the Mayer bond orders and the Hirshfeld charges, whose free atoms are spherical, spin-restricted Hartree–Fock ones.", "energies": "Single points on those structures in def2-TZVPD, with no counterpoise correction. ωB97M-V is the main method, and each molecule has the spin that is lowest in it. Open shells are unrestricted, and so is a singlet saddle, pair's complex or molecule with a partly filled d shell, where ωB97X-D3(BJ) finds that lower. Those states were tested for stability only in that functional, from which the others start. The d⁰ molecules of Cr, Ru and Os were tested too, unless a doubt says otherwise, but are taken as open shells only where all four functionals prefer that by 8 kJ/mol or more, since exact exchange favours it. Other singlet molecules are restricted and untested. r²SCAN has no exact exchange, and usually puts barriers too low. Spin–orbit coupling is left out, but for the levels of free O, OH and halogen atoms, which are from separate first-order PBE0 runs in our DFT code.", "thermal_terms": "Ideal gases at 1 bar, of rigid rotors with unscaled harmonic vibrations, each in one conformer. The entropy of modes under about 100 cm⁻¹ is damped by Grimme's formula. All the methods share these terms.", "rates": "Transition-state theory from the free reactants over each saddle, with Eckart's tunnelling. That is in series with their meeting, as hard spheres 5 Å across, and with the products' parting, by detailed balance with such a meeting (or for a single product, with its falling apart at kT/h). They're forward rates, in the limit of high pressure, with any complex in a steady state. An error of 10 kJ/mol changes one eightfold at 300 °C. The shared entropies' error can be tenfold too, and isn't in the spread."}, "known_errors": ["Against measurements on small molecules, ωB97M-V missed three of our five marks. Its reaction enthalpies are off by 7 kJ/mol on average (8%) in 27 cases with no transition metal, which passed, and by 20 (24%) in 14 with one, which missed. Its 16 rates of abstraction are off threefold on average, which passed. Its 12 other rates are off twentyfold, and their changes between like cases by 106%, which missed. The worst are its only two of transition metals: Ti(NMe2)4 with NH3 is ten million times too slow, for no known reason, and Fe(CO)4 with H2, which changes spin, 20,000 times too fast. Its 20 activation energies are off by 7 kJ/mol (42%), which missed. In that order CCSD(T), which lacks that Ti case, is off by 6%, 16%, elevenfold, eightfold and 21%. Four more cases have no calculated rate. Nearly all the rates are of silanes and germanes, and none is of Mo, W, Ru, Rh or Ir, nor of an exchange between centres, a silylation, an addition to an oxo or a transfer of O.", "In 47 random cases with a rate, most of them small, a separate search from other random starts gave one over ten times higher in 1 (2%), by 300,000 times, and over ten times lower in 2.", "DFT refines only the potential's lowest saddle for a stage, unless that fails. "], "molecules": {"Ir(hfac)(CO)2": {"spin": "singlet", "charges_e": ["Ir +0.10"], "dipole_D": 0.32, "symmetry_number": 2}, "HCl": {"spin": "singlet", "reacting_bonds": ["Cl–H 1.28 Å, order 0.99"], "charges_e": ["Cl -0.13"], "dipole_D": 1.26, "symmetry_number": 1}, "IrH(hfac)Cl(CO)2": {"spin": "singlet", "reacting_bonds": ["Ir–Cl 2.32 Å, order 0.78", "Ir–H 1.56 Å, order 0.87"], "charges_e": ["Ir +0.25"], "dipole_D": 3.96, "symmetry_number": 1}}, "the_parted_bond_in_the_product": "Cl–H 2.78 Å, order 0.02", "reaction_enthalpy_at_298_K_kJ_mol": {"ωB97M-V": -45.7, "PW6B95-D3(BJ)": -31.6, "PBE0-D3(BJ)": -39.5, "r²SCAN-D4": -50.2, "range": "18.6 kJ/mol, 45% of their mean size", "signs": "agree"}, "of_which_zero_point_kJ_mol": 10.4, "reaction_entropy_at_298_K_J_mol_K": -142.7, "ωB97M-V_reaction_free_energy_at_1_bar_kJ_mol": {"100 °C": 7.8, "200 °C": 22.5, "300 °C": 37.2, "400 °C": 51.8}, "paths": [{"whole_spin": "singlet", "tries": 176, "path": "The lowest found. A lower one may exist.", "stages": [{"saddle_between": "the reactants' complex and the product, by descents on the potential, whose saddle is like this one", "imaginary_mode_cm-1": "741i", "enthalpy_over_the_free_reactants_at_298_K_kJ_mol": {"ωB97M-V": 79.3, "PW6B95-D3(BJ)": 82.8, "PBE0-D3(BJ)": 71.1, "r²SCAN-D4": 56.8, "range": "26.0 kJ/mol, 36% of their mean size", "signs": "agree"}, "of_which_zero_point_kJ_mol": -0.2, "entropy_at_298_K_J_mol_K": -138.8, "parting": ["Cl–H 1.63 Å, order 0.43"], "forming": ["Ir–Cl 2.56 Å, order 0.49", "Ir–H 1.66 Å, order 0.54"], "charge_on_the_first_reactants_atoms_e": 0.13, "structure_Å": "Ir 0.00 0.00 0.00; C -0.63 -0.05 -1.74; O -1.00 -0.10 -2.82; C -0.28 1.85 0.08; O -0.45 2.97 0.16; O 0.33 -2.03 -0.08; C 0.27 -2.83 0.90; C -0.14 -2.61 2.21; H -0.11 -3.44 2.91; C -0.68 -1.39 2.65; O -0.80 -0.31 2.02; C -1.26 -1.31 4.09; F -2.60 -1.22 4.02; F -0.79 -0.23 4.72; F -0.96 -2.39 4.82; C 0.72 -4.25 0.49; F -0.11 -4.74 -0.43; F 0.74 -5.10 1.53; F 1.96 -4.21 -0.03; Cl 2.24 0.13 1.23; H 1.61 0.24 -0.28"}]}], "rates": {"°C": [100, 200, 300, 400], "log10_rate_constant_cm3_per_molecule_and_s": {"ωB97M-V": [-24.7, -22.2, -20.6, -19.4], "PW6B95-D3(BJ)": [-25.1, -22.6, -20.9, -19.7], "PBE0-D3(BJ)": [-23.5, -21.3, -19.9, -18.8], "r²SCAN-D4": [-21.5, -19.7, -18.6, -17.7], "range": [3.6, 2.9, 2.3, 2.0]}, "ωB97M-V_log10_chance_per_collision": [-15.2, -12.9, -11.3, -10.2], "ωB97M-V_limited_at_300_°C_by": "a saddle", "ωB97M-V_tunnelling_factor_at_the_highest_saddle": [1.4, 1.3, 1.2, 1.1]}, "doubts": ["A single product has to lose its energy in collisions, so at a reactor's low pressure the rate can be far lower, or the product may fall apart in another way."], "run_times": ["search over shapes, conformers and spins, with the learned potential OrbMol-v2, 3 runs (2 to 21 atoms): 10 to 179 s each on 4 vCPUs (AMD EPYC).", "ωB97X-D3(BJ) relaxations and vibrations, and single points in four functionals, in PySCF, 2 runs (19 to 21 atoms): 2,594 to 8,862 s each on 32 vCPUs (AMD EPYC).", "ωB97X-D3(BJ) relaxations and vibrations, and single points in four functionals, in PySCF (2 atoms): 8 s on 4 vCPUs (AMD EPYC).", "search for a reaction's path, with the learned potential OrbMol-v2, 2 runs (21 atoms): 929 to 971 s each on 16 vCPUs (AMD EPYC).", "ωB97X-D3(BJ) saddle search and vibrations, and single points in four functionals, in PySCF (21 atoms): 4,572 s on 32 vCPUs (AMD EPYC)."]}